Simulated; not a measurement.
{"formula": "K4Ag3O6", "space_group": "C2/m", "property": "effective masses", "method": {"name": "r²SCAN without spin–orbit coupling or phonons, as the bare bands' conductivity masses, averaged over each edge's carriers at 300 K", "program": "The DFT code and BoltzTraP2 26.3.1"}, "notes": ["A carrier's mass is the harmonic mean over directions.", "The distance to the next band is the least at one k-point, among the states within 0.1 eV of the edge.", "The moments are held in their order, which a real crystal may have lost at 300 K. Another order, even of nearly the same energy, can halve or double a heavy mass.", "Values are capped at 50 mₑ. A heavier mass is only rough, and the interpolation's noise can make it far too light.", "The remaining notes are on the crystal's structure and ground state.", "r²SCAN can choose the wrong magnetic order, or give one to a crystal that really has none."], "caution": "Some of these results are doubtful; see the notes after them.", "structure": {"cell": {"a": 8.936, "b": 6.246, "c": 8.666, "beta": 93.32}, "sites": [["K", "4i", 0.3242, 0, 0.6261], ["K", "4i", 0.3554, 0, 0.0995], ["Ag", "2a", 0, 0, 0], ["Ag", "4i", 0.0467, 0, 0.3261], ["O", "4h", 0, 0.2087, 0.5], ["O", "8j", 0.0876, 0.2176, 0.1501]], "relaxed_in": "r²SCAN", "starting_structure": "a guess, made by putting other elements into another crystal's structure, and relaxing or resizing it with learned potentials"}, "values": {"electron_mass_mₑ": 9.5, "electron_masses_by_direction_mₑ": {"along b": 4.8, "along c": 9.6, "normal to the bc plane": "over 50"}, "electron_density_of_states_mass_mₑ": 15, "effective_density_of_conduction_states_at_300_K_per_cm3": 1.4e+21, "distance_to_the_next_conduction_band_of_its_spin_eV": 0.05, "hole_mass_mₑ": 3.6, "hole_masses_by_direction_mₑ": {"along c": 1.3, "along b": 19, "normal to the bc plane": "over 50"}, "hole_density_of_states_mass_mₑ": 6.2, "effective_density_of_valence_states_at_300_K_per_cm3": 3.9e+20, "distance_to_the_next_valence_band_of_its_spin_eV": 1.17}, "ground_state": {"method": "r²SCAN", "program": "dft", "energy_above_hull_meV_per_atom": 7, "magnetic_order": "antiferromagnetic"}, "notes_on_the_results": {"notes": ["Electrons: 4.77 mₑ along b, 9.56 along c and 650 normal to the bc plane, with a harmonic mean of 9.50. Their density-of-states mass, with all bands and valleys, is 14.9 mₑ. At the edge's own wavevector, the next band of its spin lies 0.19 eV higher. Among the states within 0.1 eV of the edge, that vertical distance falls to about 0.05 eV.", "Holes: 1.30 mₑ along c, 18.8 along b and 200 normal to the bc plane, with a harmonic mean of 3.64. Their density-of-states mass, with all bands and valleys, is 6.23 mₑ. At the edge's own wavevector, the next band of its spin lies 1.32 eV lower. Among the states within 0.1 eV of the edge, that vertical distance falls to about 1.17 eV.", "The gap of these bands, 0.42 eV, is well under HSE06's, 1.04, so their edges may be other states than the real ones, or have other shapes.", "The magnetic cell is twice as large as the crystal's primitive cell. That folds the bands, so the next band can be the same one, brought from another wavevector.", "The remaining notes are on the crystal's structure and ground state.", "In r²SCAN, a gap as narrow as this crystal's is often half the real one, or less."], "on_the_method": {"known_error": "We have no test on magnets or on bands as narrow as its electrons' and holes', whose masses depend strongly on the functional, and whose real carriers often hop as small polarons."}}, "run_times": {"this_property": ["r²SCAN single point with band energies, 6 runs (26 atoms, 96 k-points, spin-polarised): from 42 s (bands at 55 k-points) to 3.8 min (bands at 320 k-points) on 16 vCPUs (Intel Xeon), summing to 12 min.", "BoltzTraP2, band interpolation and Boltzmann transport (26 atoms, 12 bands, 596 irreducible k-points): 10 s on 4 vCPUs (AMD EPYC).", "Together these used 3.2 vCPU-hours."]}}